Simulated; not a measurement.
{"series": "Covers on the 1.12 nm (10-10) film of MoP (WC type) whose faces are the two unlike sides of one cut, with the upper ending in P", "what_changes": "the element on its upper face, at 9.7 atoms per nm²", "about": "These values are gathered from the members' own records, and the series may have further members that aren't given here. A pair of members is compared in the methods that have both. The methods disagree on it if two put it in opposite orders, each by more than any stated margin, and it's otherwise too close to tell if one is within that margin. Signs are counted likewise. A percentage is null where the mean size is within the margin. Agreement between methods doesn't show that they're right.", "quantities": [{"quantity": "the change in the ballistic conductance along [0001], in % of the bare film's", "methods_and_checks": ["Plane-wave DFT in VASP, for perfect, free-standing cuts through the crystal, relaxed in r²SCAN, and scaled to each other method's lattice. The cover has one atom in each repeat of the bare film, or 9.7 per nm². It's perfectly ordered, so it changes the bands but scatters nothing. Its atoms lie 3.2 Å apart, in rows that are 3.2 Å apart and run at 0° to [0001] and 90° to [1-210]. PBEsol+SOC has spin–orbit coupling. Sizes are nominal. The ballistic conductance counts the open channels at 300 K, and isn't a resistivity. It hasn't been checked against measurements."], "members": [{"member": "Cl", "note": "Cl atoms this close in their rows probably repel one another, so they bind more weakly than in a sparser cover, and their overlap may be much of the change in conductance.", "r²SCAN": -13.0, "PBEsol": -14.0, "RPBE": -13.0, "PBEsol+SOC": -14.0}, {"member": "F", "r²SCAN": -11.0, "PBEsol": -12.0, "RPBE": -11.0, "PBEsol+SOC": -12.0}, {"member": "H", "r²SCAN": -15.0, "PBEsol": -16.0, "RPBE": -15.0, "PBEsol+SOC": -16.0}, {"member": "N", "note": "In r²SCAN the cover is unstable to its molecules at this coverage.", "r²SCAN": 6.0, "PBEsol": -1.0, "RPBE": 4.0, "PBEsol+SOC": 2.0}, {"member": "O", "r²SCAN": -19.0, "PBEsol": -22.0, "RPBE": -21.0, "PBEsol+SOC": -17.0}], "agreement": {"margin": 3.0, "all methods": {"on_each_member's_sign": {"agree": 4, "disagree": 0, "too_close_to_tell": 1}, "on_each_pair's_order": {"agree": 6, "disagree": 0, "too_close_to_tell": 4}}, "PBEsol against r²SCAN": {"on_each_member's_sign": {"agree": 4, "disagree": 0, "too_close_to_tell": 1}, "on_each_pair's_order": {"agree": 8, "disagree": 0, "too_close_to_tell": 2}, "mean_difference": -2.6, "mean_absolute_difference_as_percent_of_the_mean_size": 20.3, "mean_absolute_difference_in_changes_between_members_as_percent_of_their_mean_size": 25.9}, "RPBE against r²SCAN": {"on_each_member's_sign": {"agree": 5, "disagree": 0}, "on_each_pair's_order": {"agree": 8, "disagree": 0, "too_close_to_tell": 2}, "mean_difference": -0.8, "mean_absolute_difference_as_percent_of_the_mean_size": 6.2, "mean_absolute_difference_in_changes_between_members_as_percent_of_their_mean_size": 11.1}, "PBEsol+SOC against r²SCAN": {"on_each_member's_sign": {"agree": 4, "disagree": 0, "too_close_to_tell": 1}, "on_each_pair's_order": {"agree": 6, "disagree": 0, "too_close_to_tell": 4}, "mean_difference": -1.0, "mean_absolute_difference_as_percent_of_the_mean_size": 14.1, "mean_absolute_difference_in_changes_between_members_as_percent_of_their_mean_size": 22.2}}}, {"quantity": "the change in the ballistic conductance along [1-210], in % of the bare film's", "methods_and_checks": ["Plane-wave DFT in VASP, for perfect, free-standing cuts through the crystal, relaxed in r²SCAN, and scaled to each other method's lattice. The cover has one atom in each repeat of the bare film, or 9.7 per nm². It's perfectly ordered, so it changes the bands but scatters nothing. Its atoms lie 3.2 Å apart, in rows that are 3.2 Å apart and run at 0° to [0001] and 90° to [1-210]. PBEsol+SOC has spin–orbit coupling. Sizes are nominal. The ballistic conductance counts the open channels at 300 K, and isn't a resistivity. It hasn't been checked against measurements."], "members": [{"member": "Cl", "note": "Cl atoms this close in their rows probably repel one another, so they bind more weakly than in a sparser cover, and their overlap may be much of the change in conductance.", "r²SCAN": -5.0, "PBEsol": -6.0, "RPBE": -5.0, "PBEsol+SOC": -6.0}, {"member": "F", "r²SCAN": -5.0, "PBEsol": -5.0, "RPBE": -4.0, "PBEsol+SOC": -5.0}, {"member": "H", "r²SCAN": -6.0, "PBEsol": -8.0, "RPBE": -7.0, "PBEsol+SOC": -8.0}, {"member": "N", "note": "In r²SCAN the cover is unstable to its molecules at this coverage.", "r²SCAN": 1.0, "PBEsol": 3.0, "RPBE": 0.0, "PBEsol+SOC": 3.0}, {"member": "O", "r²SCAN": -13.0, "PBEsol": -9.0, "RPBE": -13.0, "PBEsol+SOC": -9.0}], "agreement": {"margin": 3.0, "all methods": {"on_each_member's_sign": {"agree": 4, "disagree": 0, "too_close_to_tell": 1}, "on_each_pair's_order": {"agree": 5, "disagree": 0, "too_close_to_tell": 5}}, "PBEsol against r²SCAN": {"on_each_member's_sign": {"agree": 4, "disagree": 0, "too_close_to_tell": 1}, "on_each_pair's_order": {"agree": 5, "disagree": 0, "too_close_to_tell": 5}, "mean_difference": 0.6, "mean_absolute_difference_as_percent_of_the_mean_size": 30.0, "mean_absolute_difference_in_changes_between_members_as_percent_of_their_mean_size": 51.7}, "RPBE against r²SCAN": {"on_each_member's_sign": {"agree": 4, "disagree": 0, "too_close_to_tell": 1}, "on_each_pair's_order": {"agree": 7, "disagree": 0, "too_close_to_tell": 3}, "mean_difference": -0.2, "mean_absolute_difference_as_percent_of_the_mean_size": 10.0, "mean_absolute_difference_in_changes_between_members_as_percent_of_their_mean_size": 17.2}, "PBEsol+SOC against r²SCAN": {"on_each_member's_sign": {"agree": 4, "disagree": 0, "too_close_to_tell": 1}, "on_each_pair's_order": {"agree": 5, "disagree": 0, "too_close_to_tell": 5}, "mean_difference": 0.6, "mean_absolute_difference_as_percent_of_the_mean_size": 30.0, "mean_absolute_difference_in_changes_between_members_as_percent_of_their_mean_size": 51.7}}}]}